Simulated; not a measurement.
{"title": "Ga dissolved in V₂AlC", "series": ["Ga in conducting carbides, between the sites", "Ga in conducting carbides, on a metal's site", "Ga in conducting carbides, on a non-metal's site", "Guests in V₂AlC, between the sites", "Guests in V₂AlC, on the Al site", "Guests in V₂AlC, on the C site", "Guests in V₂AlC, on the V site"], "method": "Plane-wave PAW DFT in our DFT code, in a neutral periodic cell of the ideal crystal, of fixed size, at 0 K, with no zero-point energy or spin–orbit coupling. The learned potential PET-OMat-S 1.0 proposed starting structures, and gives none of the values. r²SCAN relaxed them with quicker settings: a 2×2×2 k-mesh, a smearing of 0.2 eV, coarser grids, larger cores for a host's late metals, and plane waves that fade out around 390 eV. r²SCAN's energies are single points at those structures, on a 6×6×5 mesh (interpolated from a coarser one) with that cutoff at 390 eV and a search for lower electronic and magnetic states, and are extrapolated from a smearing of 0.1 eV to none. PBEsol, RPBE and optB86b-vdW gave single points on the coarse mesh, with spin only where r²SCAN has moments and with those structures stretched to each one's own lattice, and take r²SCAN's correction for the mesh.", "definitions": "A solution energy is that of putting one guest atom in the crystal, and is positive where that costs energy. The guest comes from orthorhombic (α) Ga. A removed host atom joins its own pure element (body-centred cubic V; face-centred cubic Al; diamond), so energies for different sites aren't for one equilibrium. A relaxation volume is by how much the defect would swell the crystal at a fixed shape (which the bulk modulus also assumes), from the cell's pressure. The strain energy is roughly what that swelling would take off the solution energy, and hasn't been taken off.", "known_errors": "These solution energies haven't been checked against measurements. In tests, a final mesh 1.6 times as dense moved 9 solution energies by 0.03 eV on average (0.9% of their size, and 0.06 eV at most). Cells of twice the size moved 15 solution energies by 0.05 eV on average (1.4% of their size, and 0.19 eV at most). VASP in our DFT code's place moved 9 solution energies by 0.01 eV on average (0.3% of their size, and 0.03 eV at most).", "host": {"name": "V₂AlC", "structure": "layered MAX phase", "space_group": "P6_3/mmc (194)", "r²SCAN lattice constants, Å": [2.886, 2.886, 13.119], "r²SCAN bulk modulus, GPa": 185, "supercell": "128 sites, at least 11.54 Å from their images", "formation energy, eV per atom": {"r²SCAN": -0.62, "PBEsol": -0.58, "RPBE": -0.56, "optB86b-vdW": -0.57}}, "sites": {"on the V site": {"solution energy, eV": {"against pure V": {"r²SCAN": 2.91, "PBEsol": 2.88, "RPBE": 2.87, "optB86b-vdW": 2.89}}, "agreement": "r²SCAN, PBEsol, RPBE and optB86b-vdW put it from 2.87 to 2.91 eV, a spread of 1% of r²SCAN's value.", "in r²SCAN": {"guest's nearest atoms' distances, Å": {"C": [2.16, 2.16, 2.16], "Al": [2.68, 2.68, 2.68]}, "guest's moment, μB": 0.0, "relaxation volume, Å³": 2.9, "those distances in the perfect crystal, Å": {"C": [2.01, 2.01, 2.01]}, "guest's distance from the site, Å": 0.15, "largest move of a host atom, Å": 0.07, "strain energy of the fixed cell, eV": 0.0, "atoms around the guest (x y z from it, Å)": "C -1.48 0.85 -1.32; C 0.00 -1.71 -1.32; C 1.48 0.85 -1.32; Al 0.00 1.70 2.07; Al 1.47 -0.85 2.07; Al -1.47 -0.85 2.07; V 1.44 2.47 -0.16; V 2.86 0.01 -0.16; V -1.44 2.47 -0.16; V -2.86 0.01 -0.16; V -1.42 -2.48 -0.16; V 1.42 -2.49 -0.16; V 0.00 1.66 -2.41; V 1.43 -0.83 -2.41; V -1.44 -0.83 -2.41"}}, "on the Al site": {"solution energy, eV": {"against pure Al": {"r²SCAN": 0.04, "PBEsol": -0.07, "RPBE": 0.05, "optB86b-vdW": 0.0}}, "agreement": "r²SCAN, PBEsol, RPBE and optB86b-vdW put it from -0.07 to 0.05 eV, and differ on its sign.", "in r²SCAN": {"guest's nearest atoms' distances, Å": {"V": [2.72, 2.72, 2.72, 2.72, 2.72, 2.72], "Al": [2.89, 2.89, 2.89, 2.89, 2.89, 2.89]}, "guest's moment, μB": 0.0, "relaxation volume, Å³": -0.4, "those distances in the perfect crystal, Å": {"V": [2.72, 2.72, 2.72, 2.72, 2.72, 2.72], "Al": [2.89, 2.89, 2.89, 2.89, 2.89, 2.89]}, "guest's distance from the site, Å": 0.0, "largest move of a host atom, Å": 0.01, "strain energy of the fixed cell, eV": 0.0, "atoms around the guest (x y z from it, Å)": "V 1.44 0.83 2.15; V 1.44 0.83 -2.15; V 0.00 -1.66 -2.15; V -1.44 0.83 -2.15; V 0.00 -1.67 2.15; V -1.44 0.83 2.15; Al 2.89 0.00 0.00; Al 1.45 -2.50 0.00; Al -2.89 0.00 0.00; Al -1.45 -2.50 0.00; Al 1.44 2.51 0.00; Al -1.44 2.51 0.00"}}, "on the C site": {"solution energy, eV": {"against pure C": {"r²SCAN": 5.52, "PBEsol": 5.36, "RPBE": 5.29, "optB86b-vdW": 5.28}}, "agreement": "r²SCAN, PBEsol, RPBE and optB86b-vdW put it from 5.28 to 5.52 eV, a spread of 4% of r²SCAN's value.", "in r²SCAN": {"guest's nearest atoms' distances, Å": {"V": [2.25, 2.25, 2.25, 2.25, 2.25, 2.25], "C": [2.91, 2.91, 2.91, 2.91, 2.92, 2.92]}, "guest's moment, μB": 0.0, "relaxation volume, Å³": 15.2, "those distances in the perfect crystal, Å": {"V": [2.01, 2.01, 2.01, 2.01, 2.01, 2.01]}, "guest's distance from the site, Å": 0.0, "largest move of a host atom, Å": 0.24, "strain energy of the fixed cell, eV": 0.09, "atoms around the guest (x y z from it, Å)": "V -1.63 -0.94 1.24; V 0.00 1.88 1.24; V 1.63 0.94 -1.24; V 1.63 -0.94 1.24; V -1.63 0.94 -1.24; V 0.00 -1.88 -1.24; C -2.91 0.00 0.00; C 1.46 2.52 0.00; C -1.46 -2.52 0.00; C 2.91 0.00 0.00; C -1.46 2.52 0.00; C 1.46 -2.52 0.00"}}, "added, as an interstitial": {"solution energy, eV": {"r²SCAN": 3.13, "PBEsol": 3.02, "RPBE": 3.07, "optB86b-vdW": 2.96}, "agreement": "r²SCAN, PBEsol, RPBE and optB86b-vdW put it from 2.96 to 3.13 eV, a spread of 5% of r²SCAN's value.", "in r²SCAN": {"form": "The guest lies off the sites, 1.66 Å from the nearest.", "guest's nearest atoms' distances, Å": {"Al": [2.23, 2.23, 2.23], "V": [2.68, 2.68, 2.68, 2.68, 2.68, 2.68]}, "guest's moment, μB": 0.0, "relaxation volume, Å³": 14.9, "atoms around the guest (x y z from it, Å)": "Al 1.93 1.11 0.00; Al -0.01 -2.23 0.00; Al -1.93 1.12 0.00; V 1.43 -0.83 2.10; V 1.43 -0.83 -2.10; V 0.00 1.65 -2.10; V 0.00 1.65 2.10; V -1.44 -0.83 2.10; V -1.44 -0.83 -2.10; C 0.00 0.00 -3.26; C 0.00 0.00 3.26; Al 2.94 -1.70 0.00; Al 0.00 3.40 0.00; Al -2.95 -1.70 0.00", "strain energy of the fixed cell, eV": 0.08}}}, "run_times": ["r²SCAN relaxation of the perfect supercell, in our DFT code (128 atoms): 65 s on 16 vCPUs (AMD EPYC).", "r²SCAN single points at the full cutoff, on the fine mesh with a search for lower electronic states, and on the coarse mesh, in our DFT code (128 atoms): 1,558 s on 16 vCPUs (AMD EPYC).", "single points in PBEsol, RPBE, optB86b-vdW, in our DFT code (128 atoms): 207 s on 8 vCPUs (AMD EPYC).", "relaxations of a reference crystal or molecule in each functional, in our DFT code, 10 runs (1 to 8 atoms): 4 to 217 s each on 8 vCPUs (AMD EPYC, Intel Xeon).", "a search for single sites' forms with the learned potential PET-OMat-S 1.0, which only proposes structures, 3 runs (128 atoms): 40 to 73 s each on 4 vCPUs (AMD EPYC, Intel Xeon).", "r²SCAN relaxations of one site, in our DFT code, 3 runs (128 atoms): 85 to 113 s each on 8 vCPUs (AMD EPYC 9755).", "r²SCAN single points at the full cutoff, on the fine mesh with a search for lower electronic states, and on the coarse mesh, in our DFT code, 7 runs (128 to 129 atoms): 33 to 78 s each on one H100.", "single points in PBEsol, RPBE, optB86b-vdW, in our DFT code, 4 runs (128 to 129 atoms): 11 to 39 s each on one H100.", "a search for forms and paths with the learned potential PET-OMat-S 1.0, which only proposes structures (129 atoms): 1,514 s on 8 vCPUs (AMD EPYC).", "a stretch of the search for the lowest path, which is many r²SCAN relaxations and elastic bands, in our DFT code (129 atoms): 501 s on one H100."]}